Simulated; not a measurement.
{"material": "Pm-3m MgAg(100) on I-42d SiO₂(100)", "family": "metals on semiconductors and insulators", "design": {"substrate": "SiO2 I-42d", "film": "MgAg", "fit": 1}, "method": "One abrupt interface between two stoichiometric slabs in vacuum, at 0 K, with the film strained to the substrate. Indices are on the axes of each space group's standard setting. Each crystal was relaxed beforehand in r²SCAN+rVV10 in VASP. The learned potential PET-MAD ranked its faces and endings, and with D3 chose the arrangement, and but for magnetic metals and some other magnets set the film's thinning and inner displacements and each slab's far face, which DFT holds as they are. r²SCAN+rVV10 in our DFT code (PAW, 480 eV, dipole correction) relaxed up to 6 Å on each side of the interface, and the same atoms of each slab alone, for up to three pairs of endings. The values are those of the pair with the highest work of separation less the cost of its two cuts, which is the potential's less what the bare slabs gain in DFT. That pair's bare substrate is then looked up in a table, made once beforehand, of the slabs that this library's calculations relaxed for the same cut of that face. The lowest in the same cell and on the same k-mesh is taken, unless one on another mesh, or in a smaller cell that tiles this one, is clearly lower. Any with more paired anions is passed over. The table's slab is run as it stands, in this cell and on this k-mesh, and here it's 1.06 J/m² lower than the search's own. So the work of separation, the substrate's bare levels and the dipole are that slab's. The bare film is the search's own, and may not be its lowest. The field that carries the joined cell's band edges to the interface is still fitted with the search's own slab. Band edges are those of the unstrained bulk crystals in HSE06, plus any spin–orbit shift, lined up by the atoms' potentials in each slab's middle, and followed to the interface along any field there.", "check_against_measurements": {"summary": "The barriers were compared with published measurements on 249 pairs, whatever face was measured and with a pair's two barriers related by its measured gap, and were 0.45 eV off for electrons and 0.53 for holes (root mean square), with the largest misses on wide gaps. Their differences between two substrates under one metal beat predicting none, though for electrons only narrowly without the gaps of over 5 eV, but those between two metals on one substrate didn't: they were 0.44 eV off against 0.38, though 70% of those measured at 0.2 eV or more had the right sign. The works were compared with those of 62 pairs, mostly from liquid drops on ceramics or glass and then raised by 28% (the median by which the solid metals' calculated surface energies exceed their liquids' measured surface tensions), and were 0.76 J/m² too high on average, most of all on nitrides, SiC and diamond, and their differences were worse than predicting none (1.04 against 0.54 J/m²). The dipole is unchecked. Where two metals' barriers were calculated to differ by 0.65 eV or more, the measured difference was typically a third of that, so a ranking of metals is the calculation's, and may not hold in real contacts. The 25 electron barriers that were calculated at 0.6 eV or less, with 1.5 eV or more for holes, were 0.5 eV too low on average. About a fifth of the library was added after this comparison: most of its magnets, ordered alloys and semimetals, every crystal of over 24 atoms, and those with Pr, Nd or a noble gas. Eleven electron barriers with those metals, seven of them Cr's, were then 0.77 eV off, or 0.43 without Cr on BN, which was 2.2 eV too low. Three more were stopped unfinished.", "properties": {"electron barrier": {"bar": "missed, with an error in a change of substrate of 0.63 eV, against a bar of 0.40 and 1.31 for predicting no change", "least_change_taken_as_resolved": "0.65 eV"}, "hole barrier": {"bar": "missed, with an error in a change of substrate of 0.80 eV, against a bar of 0.40 and 1.71 for predicting no change", "least_change_taken_as_resolved": "0.8 eV"}}, "failed": {"a barrier's change between two metals on one substrate": "an error of 0.44 eV, against a bar of 0.40 and 0.38 for predicting no change", "work of separation": "an error in a change of 1.04 J/m², against a bar of 0.45 and 0.54 for predicting no change"}}, "known_limit": "Against measurements of liquid metals on crystals with a gap, this method's works of separation did worse than predicting no change. They are those of ideal, clean faces, and can be many times the measured ones, above all on diamond, SiC and nitrides. Our DFT code often warns that a k-mesh, which is shifted off Γ, lacks the crystal's symmetry. For 107 bulk crystals with that warning, the HSE06 gaps were within 0.1 eV of VASP's. Its effect on the slabs is untested.", "warnings": ["Nothing tests how far the two crystals would react in time, or whether this interface could be grown. Other faces, endings or oxygen contents can give very different values."], "caution": "Some of these results are doubtful; see the notes after them.", "substrate": {"formula": "SiO2", "space_group": "I-42d", "lattice_lengths_A": [4.886, 4.886, 7.298], "face": "(100)", "cells_in_the_ending": 1, "outer_planes_before_relaxing": "O, O at 0.7 Å, Si₂ at 1.2 Å, O at 1.7 Å (the cut goes through a plane of O₂, and leaves it partly filled, with O)", "on_the_relaxed_bare_face": "each element's outermost atom lies at a depth of 0.0 Å for O and 1.1 Å for Si", "hse06_gap_eV": 7.83, "r2scan_rvv10_gap_without_spin_orbit_coupling_eV": 6.53, "spin_orbit_coupling_included": false, "bare_ionisation_energy_eV": 9.82, "bare_electron_affinity_eV": 2.0}, "film": {"formula": "MgAg", "space_group": "Pm-3m", "lattice_lengths_A": [3.286, 3.286, 3.286], "face": "(100)", "cells_in_the_ending": 1, "outer_planes_before_relaxing": "Mg, Ag at 1.6 Å", "on_the_relaxed_bare_face": "each element's outermost atom lies at a depth of 0.0 Å for Mg and 1.6 Å for Ag", "note": "The lattice lengths are the unstrained crystal's, and the bare levels the strained film's.", "bare_work_function_eV": 3.49}, "fit": "10 cells of MgAg(100) on 3 of SiO₂(100), with [012] along [001], in 107.0 Å² and 224 atoms; the film is strained by −0.3% and −0.7% in the plane and +0.8% along its normal", "values": {"electron_barrier_eV": 2.64, "hole_barrier_eV": 5.19, "work_of_separation_J_per_m2": 1.3, "shortest_distance_across_A": 1.95, "interface_dipole_eV": -1.14}, "standard_errors": {}, "definitions": {"electron_barrier_eV": "The substrate's conduction edge less the Fermi level.", "hole_barrier_eV": "The Fermi level less the substrate's valence edge.", "work_of_separation_J_per_m2": "The energy to part the interface into two relaxed slabs, with the film still strained.", "shortest_distance_across_A": "The shortest distance between an atom of the substrate and one of the film.", "interface_dipole_eV": "How far joining raises the film's levels against the substrate's, from where a common vacuum level puts them."}, "search": ["the learned potential PET-MAD, with D3's dispersion, relaxed 32 placings of 2 pairs of endings, and has a work of separation of 2.51 J/m² for this one, against its own bare slabs", "SiO₂ ends, before relaxing and in one cell of its face, in O, O at 0.7 Å, Si₂ at 1.2 Å, O at 1.7 Å (the cut goes through a plane of O₂, and leaves it partly filled, with O)", "MgAg ends, before relaxing and in one cell of its face, in Mg, Ag at 1.6 Å"], "other_endings": ["with MgAg ending in Ag, Mg at 1.6 Å, the search's own cells rank 0.70 J/m² behind in the same DFT, and that pair was taken no further"], "bonding": "shortest distance across 1.95 Å (Mg–O, the film's atom first); contacts within 1.17 times their covalent radii and 0.7 Å of both atoms' shortest: Mg–O 9.3 per nm² at 1.95–2.26 Å, Mg–Si 3.7 per nm² at 2.61–2.80 Å", "structure": {"cell_A": [[0.0, 7.298, 0.0], [-14.657, 0.0, 0.0], [0.0, 0.0, 46.08]], "symbols": "O O Si Si O O O O Si Si O O O O Si Si O O O O Si Si O O O O Si Si O O O O Si Si O O O O Si Si O O O O Si Si O O O O Si Si O O O O Si Si O O O O Si Si O O O O Si Si O O O O Si Si O O O O Si Si O O O O Si Si O O O O Si Si O O O O Si Si O O O O Si Si O O O O Si Si O O O O Si Si O O O O Si Si O O O O Si Si O O O O Si Si O O O O Si Si O O Ag Mg Ag Mg Ag Mg Ag Mg Ag Mg Ag Mg Ag Mg Ag Mg Ag Mg Ag Mg Ag Mg Ag Mg Ag Mg Ag Mg Ag Mg Ag Mg Ag Mg Ag Mg Ag Mg Ag Mg Ag Mg Ag Mg Ag Mg Ag Mg Ag Mg Ag Mg Ag Mg Ag Mg Ag Mg Ag Mg Ag Mg Ag Mg Ag Mg Ag Mg Ag Mg Ag Mg Ag Mg Ag Mg Ag Mg Ag Mg", "substrate_atoms": 144, "positions_from_the_learned_potential_A": [[-5.68, 0.76, 6.95], [-8.7, 2.74, 7.63], [-9.94, 1.63, 8.01], [-7.6, 3.28, 8.59], [-6.15, 2.75, 8.74], [-7.91, 4.59, 9.41], [-9.23, 1.02, 9.39], [-6.03, 6.36, 10.07], [-7.28, 5.53, 10.62], [-4.84, 0.05, 10.58], [-8.48, 6.47, 11.11], [-5.41, 0.91, 11.82], [-6.8, 4.55, 11.81], [-8.55, 2.74, 12.52], [-4.89, 1.82, 13.04], [-7.33, 3.65, 13.04], [-6.11, 2.74, 13.57], [-7.86, 4.56, 14.26], [-9.24, 0.91, 14.26], [-6.11, 6.39, 14.96], [-7.33, 5.47, 15.49], [-9.77, 0.0, 15.49], [-8.55, 6.39, 16.01], [-5.41, 0.91, 16.71], [-6.8, 4.56, 16.71], [-8.55, 2.74, 17.4], [-4.89, 1.82, 17.93], [-7.33, 3.65, 17.93], [-6.11, 2.74, 18.46], [-7.86, 4.56, 19.15], [-9.24, 0.91, 19.15], [-6.11, 6.39, 19.84], [-7.33, 5.47, 20.37], [-9.77, 0.0, 20.37], [-8.55, 6.38, 20.91], [-5.3, 0.95, 21.63], [-6.78, 4.6, 21.62], [-8.53, 2.77, 22.27], [-4.86, 1.87, 22.87], [-7.32, 3.68, 22.83], [-6.12, 2.75, 23.39], [-7.9, 4.59, 24.05], [-9.24, 0.91, 23.98], [-6.33, 6.69, 24.5], [-7.42, 5.67, 25.15], [-10.03, 0.2, 25.22], [-8.75, 6.45, 25.78], [-6.72, 4.98, 26.44], [-0.8, 0.76, 6.95], [-3.82, 2.74, 7.63], [-5.05, 1.63, 8.01], [-2.72, 3.28, 8.59], [-1.26, 2.75, 8.74], [-3.02, 4.59, 9.41], [-4.34, 1.02, 9.39], [-1.14, 6.36, 10.07], [-2.4, 5.53, 10.62], [-14.62, 0.05, 10.58], [-3.59, 6.47, 11.11], [-0.53, 0.91, 11.82], [-1.92, 4.55, 11.81], [-3.66, 2.74, 12.52], [-0.0, 1.82, 13.04], [-2.44, 3.65, 13.04], [-1.22, 2.74, 13.57], [-2.97, 4.56, 14.26], [-4.36, 0.91, 14.26], [-1.22, 6.39, 14.96], [-2.44, 5.47, 15.49], [-4.89, 0.0, 15.49], [-3.66, 6.39, 16.01], [-0.53, 0.91, 16.71], [-1.92, 4.56, 16.71], [-3.66, 2.74, 17.4], [-0.0, 1.82, 17.93], [-2.44, 3.65, 17.93], [-1.22, 2.74, 18.46], [-2.97, 4.56, 19.15], [-4.36, 0.91, 19.15], [-1.22, 6.39, 19.84], [-2.44, 5.47, 20.37], [-4.89, 0.0, 20.37], [-3.67, 6.36, 20.91], [-0.6, 0.86, 21.61], [-1.85, 4.53, 21.55], [-3.65, 2.87, 22.48], [-0.07, 1.66, 22.9], [-2.34, 3.72, 22.85], [-1.18, 2.74, 23.4], [-2.65, 4.87, 23.97], [-4.33, 0.99, 24.15], [-1.44, 6.53, 25.82], [-2.63, 5.41, 25.47], [-5.15, 0.19, 25.32], [-4.04, 6.21, 25.84], [-2.37, 4.2, 26.53], [-10.57, 0.76, 6.95], [-13.59, 2.74, 7.63], [-0.17, 1.63, 8.01], [-12.49, 3.28, 8.59], [-11.03, 2.75, 8.74], [-12.79, 4.59, 9.41], [-14.11, 1.02, 9.39], [-10.91, 6.36, 10.07], [-12.17, 5.53, 10.62], [-9.73, 0.05, 10.58], [-13.37, 6.47, 11.11], [-10.3, 0.91, 11.82], [-11.69, 4.55, 11.81], [-13.44, 2.74, 12.52], [-9.77, 1.82, 13.04], [-12.21, 3.65, 13.04], [-10.99, 2.74, 13.57], [-12.74, 4.56, 14.26], [-14.13, 0.91, 14.26], [-10.99, 6.39, 14.96], [-12.21, 5.47, 15.49], [0.0, 0.0, 15.49], [-13.44, 6.39, 16.01], [-10.3, 0.91, 16.71], [-11.69, 4.56, 16.71], [-13.44, 2.74, 17.4], [-9.77, 1.82, 17.93], [-12.21, 3.65, 17.93], [-10.99, 2.74, 18.46], [-12.74, 4.56, 19.15], [-14.13, 0.91, 19.15], [-10.99, 6.39, 19.84], [-12.21, 5.47, 20.37], [0.0, 0.0, 20.37], [-13.42, 6.4, 20.92], [-10.31, 0.95, 21.57], [-11.77, 4.45, 21.55], [-13.38, 2.43, 22.44], [-9.75, 1.85, 22.77], [-12.25, 3.52, 22.76], [-10.95, 2.76, 23.36], [-12.85, 4.47, 23.93], [-14.46, 0.59, 24.1], [-11.12, 6.45, 24.51], [-12.16, 5.35, 25.07], [-14.57, 0.07, 25.63], [-13.42, 6.13, 25.85], [-11.54, 4.5, 26.3], [-14.48, 6.49, 39.13], [-0.56, 4.3, 37.56], [-14.48, 6.49, 35.89], [-0.56, 4.3, 34.26], [-14.49, 6.49, 32.6], [-0.58, 4.28, 31.01], [-14.52, 6.41, 29.4], [-0.74, 4.27, 27.75], [-11.55, 0.65, 39.13], [-12.29, 5.76, 37.56], [-11.55, 0.65, 35.89], [-12.29, 5.76, 34.26], [-11.55, 0.65, 32.6], [-12.26, 5.75, 30.95], [-11.55, 0.69, 29.23], [-12.37, 5.69, 27.75], [-13.02, 3.57, 39.13], [-13.75, 1.38, 37.56], [-13.02, 3.57, 35.89], [-13.75, 1.38, 34.26], [-13.02, 3.57, 32.6], [-13.73, 1.35, 30.99], [-13.09, 3.53, 29.32], [-13.85, 1.41, 27.79], [-7.16, 6.49, 39.13], [-7.89, 4.3, 37.56], [-7.16, 6.49, 35.89], [-7.89, 4.3, 34.26], [-7.16, 6.49, 32.6], [-7.85, 4.27, 30.97], [-7.19, 6.6, 29.43], [-7.78, 4.23, 27.87], [-8.62, 2.11, 39.13], [-9.35, 7.22, 37.56], [-8.62, 2.11, 35.89], [-9.36, 7.22, 34.26], [-8.62, 2.11, 32.6], [-9.39, 7.24, 30.97], [-8.68, 2.09, 29.17], [-9.29, 7.17, 27.71], [-10.09, 5.03, 39.13], [-10.82, 2.84, 37.56], [-10.09, 5.03, 35.89], [-10.82, 2.84, 34.26], [-10.09, 5.03, 32.6], [-10.83, 2.83, 30.93], [-10.03, 4.99, 29.36], [-10.91, 2.9, 27.31], [-4.22, 0.65, 39.13], [-4.96, 5.76, 37.56], [-4.22, 0.65, 35.89], [-4.96, 5.76, 34.26], [-4.23, 0.65, 32.6], [-5.02, 5.77, 30.98], [-4.16, 0.63, 29.32], [-5.16, 5.66, 27.55], [-5.69, 3.57, 39.13], [-6.42, 1.38, 37.56], [-5.69, 3.57, 35.89], [-6.42, 1.38, 34.26], [-5.69, 3.57, 32.6], [-6.42, 1.42, 30.97], [-5.54, 3.5, 29.33], [-6.27, 1.35, 27.62], [-1.29, 2.11, 39.13], [-2.03, 7.22, 37.56], [-1.29, 2.11, 35.89], [-2.03, 7.22, 34.26], [-1.29, 2.11, 32.6], [-2.01, 7.24, 31.04], [-1.31, 2.1, 29.41], [-1.93, 0.02, 27.73], [-2.76, 5.03, 39.13], [-3.49, 2.84, 37.56], [-2.76, 5.03, 35.89], [-3.49, 2.84, 34.26], [-2.76, 5.03, 32.6], [-3.48, 2.84, 31.02], [-2.85, 5.16, 29.47], [-3.37, 2.91, 27.7]], "relaxed_positions_A": [[-5.68, 0.76, 6.95], [-8.7, 2.74, 7.63], [-9.94, 1.63, 8.01], [-7.6, 3.28, 8.59], [-6.15, 2.75, 8.74], [-7.91, 4.59, 9.41], [-9.23, 1.02, 9.39], [-6.03, 6.36, 10.07], [-7.28, 5.53, 10.62], [-4.84, 0.05, 10.58], [-8.48, 6.47, 11.11], [-5.41, 0.91, 11.82], [-6.8, 4.55, 11.81], [-8.55, 2.74, 12.52], [-4.89, 1.82, 13.04], [-7.33, 3.65, 13.04], [-6.11, 2.74, 13.57], [-7.86, 4.56, 14.26], [-9.24, 0.91, 14.26], [-6.11, 6.39, 14.96], [-7.33, 5.47, 15.49], [-9.77, 0.0, 15.49], [-8.55, 6.39, 16.01], [-5.41, 0.91, 16.71], [-6.8, 4.56, 16.71], [-8.55, 2.74, 17.4], [-4.89, 1.82, 17.93], [-7.33, 3.65, 17.93], [-6.11, 2.74, 18.46], [-7.86, 4.56, 19.15], [-9.24, 0.91, 19.15], [-6.11, 6.39, 19.84], [-7.33, 5.47, 20.37], [-9.77, 0.0, 20.37], [-8.55, 6.39, 20.9], [-5.3, 0.96, 21.61], [-6.78, 4.58, 21.6], [-8.51, 2.74, 22.25], [-4.84, 1.86, 22.88], [-7.32, 3.66, 22.82], [-6.11, 2.74, 23.36], [-7.88, 4.57, 24.03], [-9.25, 0.88, 23.97], [-6.33, 6.66, 24.47], [-7.4, 5.64, 25.14], [-10.03, 0.09, 25.19], [-8.74, 6.4, 25.74], [-6.7, 4.96, 26.43], [-0.8, 0.76, 6.95], [-3.82, 2.74, 7.63], [-5.05, 1.63, 8.01], [-2.72, 3.28, 8.59], [-1.26, 2.75, 8.74], [-3.02, 4.59, 9.41], [-4.34, 1.02, 9.39], [-1.14, 6.36, 10.07], [-2.4, 5.53, 10.62], [-14.62, 0.05, 10.58], [-3.59, 6.47, 11.11], [-0.53, 0.91, 11.82], [-1.92, 4.55, 11.81], [-3.66, 2.74, 12.52], [0.0, 1.82, 13.04], [-2.44, 3.65, 13.04], [-1.22, 2.74, 13.57], [-2.97, 4.56, 14.26], [-4.36, 0.91, 14.26], [-1.22, 6.39, 14.96], [-2.44, 5.47, 15.49], [-4.89, 0.0, 15.49], [-3.66, 6.39, 16.01], [-0.53, 0.91, 16.71], [-1.92, 4.56, 16.71], [-3.66, 2.74, 17.4], [0.0, 1.82, 17.93], [-2.44, 3.65, 17.93], [-1.22, 2.74, 18.46], [-2.97, 4.56, 19.15], [-4.36, 0.91, 19.15], [-1.22, 6.39, 19.84], [-2.44, 5.47, 20.37], [-4.89, 0.0, 20.37], [-3.67, 6.36, 20.9], [-0.6, 0.88, 21.59], [-1.86, 4.53, 21.54], [-3.64, 2.87, 22.48], [-0.05, 1.67, 22.88], [-2.33, 3.73, 22.86], [-1.15, 2.76, 23.38], [-2.64, 4.86, 23.98], [-4.33, 0.96, 24.14], [-1.45, 6.6, 25.76], [-2.61, 5.43, 25.48], [-5.15, 0.17, 25.33], [-4.05, 6.19, 25.82], [-2.34, 4.25, 26.55], [-10.57, 0.76, 6.95], [-13.59, 2.74, 7.63], [-0.17, 1.63, 8.01], [-12.49, 3.28, 8.59], [-11.03, 2.75, 8.74], [-12.79, 4.59, 9.41], [-14.11, 1.02, 9.39], [-10.91, 6.36, 10.07], [-12.17, 5.53, 10.62], [-9.73, 0.05, 10.58], [-13.37, 6.47, 11.11], [-10.3, 0.91, 11.82], [-11.69, 4.55, 11.81], [-13.44, 2.74, 12.52], [-9.77, 1.82, 13.04], [-12.21, 3.65, 13.04], [-10.99, 2.74, 13.57], [-12.74, 4.56, 14.26], [-14.13, 0.91, 14.26], [-10.99, 6.39, 14.96], [-12.21, 5.47, 15.49], [0.0, 0.0, 15.49], [-13.44, 6.39, 16.01], [-10.3, 0.91, 16.71], [-11.69, 4.56, 16.71], [-13.44, 2.74, 17.4], [-9.77, 1.82, 17.93], [-12.21, 3.65, 17.93], [-10.99, 2.74, 18.46], [-12.74, 4.56, 19.15], [-14.13, 0.91, 19.15], [-10.99, 6.39, 19.84], [-12.21, 5.47, 20.37], [0.0, 0.0, 20.37], [-13.42, 6.4, 20.91], [-10.31, 0.95, 21.55], [-11.77, 4.45, 21.54], [-13.36, 2.43, 22.39], [-9.74, 1.83, 22.77], [-12.24, 3.52, 22.76], [-10.93, 2.77, 23.34], [-12.86, 4.44, 23.93], [-14.45, 0.61, 24.08], [-11.11, 6.38, 24.42], [-12.18, 5.35, 25.07], [-14.57, 0.11, 25.64], [-13.43, 6.16, 25.79], [-11.57, 4.54, 26.32], [-14.49, 6.51, 39.21], [-0.56, 4.32, 37.64], [-14.49, 6.52, 35.97], [-0.56, 4.32, 34.34], [-14.49, 6.51, 32.68], [-0.58, 4.32, 31.07], [-14.53, 6.45, 29.43], [-0.73, 4.29, 27.82], [-11.56, 0.68, 39.21], [-12.29, 5.78, 37.64], [-11.56, 0.68, 35.97], [-12.29, 5.78, 34.34], [-11.56, 0.68, 32.68], [-12.27, 5.78, 31.01], [-11.59, 0.71, 29.29], [-12.42, 5.73, 27.76], [-13.02, 3.59, 39.21], [-13.76, 1.4, 37.64], [-13.02, 3.6, 35.97], [-13.76, 1.41, 34.34], [-13.02, 3.59, 32.68], [-13.75, 1.37, 31.04], [-13.06, 3.56, 29.37], [-13.88, 1.47, 27.81], [-7.16, 6.51, 39.21], [-7.89, 4.32, 37.64], [-7.16, 6.52, 35.97], [-7.89, 4.32, 34.34], [-7.16, 6.51, 32.68], [-7.86, 4.31, 31.01], [-7.19, 6.61, 29.44], [-7.81, 4.24, 27.86], [-8.63, 2.13, 39.21], [-9.36, 7.24, 37.64], [-8.63, 2.14, 35.97], [-9.36, 7.24, 34.34], [-8.63, 2.14, 32.68], [-9.4, 7.27, 31.02], [-8.62, 2.1, 29.21], [-9.32, 7.23, 27.69], [-10.09, 5.05, 39.21], [-10.82, 2.86, 37.64], [-10.09, 5.06, 35.97], [-10.82, 2.86, 34.34], [-10.09, 5.05, 32.68], [-10.8, 2.87, 30.97], [-10.04, 5.07, 29.38], [-10.9, 3.01, 27.43], [-4.23, 0.68, 39.21], [-4.96, 5.78, 37.64], [-4.23, 0.68, 35.97], [-4.96, 5.78, 34.34], [-4.23, 0.68, 32.68], [-5.04, 5.78, 31.04], [-4.17, 0.61, 29.38], [-5.15, 5.64, 27.57], [-5.69, 3.59, 39.21], [-6.43, 1.4, 37.64], [-5.69, 3.6, 35.97], [-6.43, 1.41, 34.34], [-5.69, 3.59, 32.68], [-6.43, 1.44, 31.02], [-5.55, 3.52, 29.37], [-6.22, 1.38, 27.62], [-1.3, 2.13, 39.21], [-2.03, 7.24, 37.64], [-1.3, 2.14, 35.97], [-2.03, 7.24, 34.34], [-1.3, 2.14, 32.68], [-2.01, 7.26, 31.1], [-1.33, 2.15, 29.49], [-1.94, 0.07, 27.78], [-2.76, 5.05, 39.21], [-3.5, 2.86, 37.64], [-2.76, 5.06, 35.97], [-3.5, 2.86, 34.34], [-2.76, 5.05, 32.68], [-3.49, 2.87, 31.07], [-2.85, 5.18, 29.52], [-3.36, 2.94, 27.73]], "largest_force_eV_per_A": 0.045}, "notes_on_the_results": {"warnings": ["Alone, the slab of SiO₂ has states deep in its gap, as a face that isn't fully reconstructed does. Its bare levels, the dipole and the work may therefore be far from a real surface's, and so may the line-up where the crystals hardly bond.", "Alone, the slab of SiO₂ has rearranged, moving an atom of O by 2.2 Å. Its bare levels are that slab's, and the work is measured against it.", "The method joins the film to the table's slab again only where under 0.5 J/m² of work is left, so this joined cell is the search's own, and may not be the lowest. A lower one would have a higher work, and could have another line-up and dipole.", "The comparison with measurements had each search's own bare slabs and joined cell, so it doesn't test a work that is found this way."]}, "run_times": ["structure search with the learned potential PET-MAD and D3 (224 atoms): 727 s on 16 vCPUs (AMD EPYC).", "r²SCAN+rVV10 potentials and edges of a bulk crystal in our DFT code (6 atoms): 6 s on 16 vCPUs (AMD EPYC).", "HSE06 band edges of a bulk crystal in our DFT code (6 atoms): 8 s on 16 vCPUs (AMD EPYC).", "r²SCAN+rVV10 relaxation of a slab in our DFT code, 5 runs (80 to 224 atoms): 74 to 694 s each on 16 vCPUs (AMD EPYC, Intel Xeon).", "r²SCAN+rVV10 single point of a slab in our DFT code, 5 runs (80 to 224 atoms): 88 to 481 s each on 16 vCPUs (AMD EPYC).", "r²SCAN+rVV10 single point of the table's slab in our DFT code (144 atoms): 239 s on 16 vCPUs (Intel Xeon).", "HSE06 band edges of SiO₂, at listed points and over the zone, in our DFT code (6 atoms): 9 s on 16 vCPUs (AMD EPYC)."]}